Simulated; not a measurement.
{"formula": "Ba3SrIrO6", "space_group": "R-3c", "property": "Bader charges", "method": {"name": "r²SCAN, with Bader's analysis of the density", "program": "our DFT code", "known_error": "In our tests on over 100 crystals, our DFT code's and VASP's mean charges of an element differed by 0.01 e in the median, and by about 0.3 e at most, in perchlorates, where our DFT code's match a calculation with all the electrons."}, "notes": ["A Bader charge is not an oxidation state: in a salt it's usually smaller, and in an alloy it also counts how the atoms share the space.", "Our own script averages the atoms' charges, and gives any maximum of the density on a bond between two like atoms of a non-metal or metalloid to those atoms.", "The values leave out spin–orbit coupling.", "The remaining notes are on the crystal's structure and ground state.", "The magnetic orders were compared without spin–orbit coupling, which is strong on Ir, and can change which is lowest.", "r²SCAN can choose the wrong magnetic order, or give one to a crystal that really has none."], "caution": "The crystal's structure or ground state is in some doubt; see the notes after the results.", "structure": {"cell": {"a": 10.271, "c": 12.127}, "sites": [["Ba", "18e", 0.3638, 0, 0.25], ["Sr", "6a", 0, 0, 0.25], ["Ir", "6b", 0, 0, 0], ["O", "36f", 0.0198, 0.1721, 0.4]], "relaxed_in": "r²SCAN", "starting_structure": "a guess, made by putting other elements into another crystal's structure, and relaxing or resizing it with learned potentials"}, "values": {"mean_charges_e": {"Ba": 1.53, "Sr": 1.52, "Ir": 1.58, "O": -1.28}, "mean_basin_volumes_Å3": {"Ba": 23.6, "Sr": 16.8, "Ir": 12.2, "O": 14.1}}, "ground_state": {"method": "r²SCAN", "program": "our DFT code", "energy_above_hull_meV_per_atom": 0, "magnetic_order": "ferromagnetic", "kind_of_order_is_decided_in_this_method": false}, "notes_on_the_results": {"notes": ["The remaining notes are on the crystal's structure and ground state.", "The magnetic order is undecided, since the lowest states are too close to rank with confidence.", "A distortion to a lower symmetry strains the crystal by up to 0.7% and shifts atoms by up to 0.04 Å, which is averaged out in the structure that is given.", "Without a U, the gap in r²SCAN of a compound with moments on an open d shell can be several times too narrow."]}, "run_times": {"this_property": ["Our DFT code, r²SCAN single point with Bader charges (22 atoms, 108 k-points, spin-polarised): 52 s on 16 vCPUs (AMD EPYC)."]}}